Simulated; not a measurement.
{"reaction": "Al(CH3)2(OH) + H2O → Al(CH3)(OH)2 + CH4", "what": "Protolysis in the gas: the OH of H2O takes the place of CH3 on Al, and that leaves with its H.", "about": "One reaction of two uncharged molecules in the gas. The first is a precursor for atomic layer or chemical vapour deposition, a fragment of one or the product of its earlier exchanges, and the other a co-reactant, etchant, by-product or radical that it may meet. Such reactions run where doses overlap, and are only analogues of those on a surface. The reaction was listed by rule, so the same pair may react faster in another way, and its molecules may never have been made. Each is taken as a monomer, though some, such as BH3 and many of Al's, dimerise. Formulas show which atoms are joined, and no multiple bonds.", "method": {"program": "PySCF 2.15.1, in Gaussian basis sets with density fitting. Elements beyond Kr have scalar-relativistic core potentials, and lighter ones no relativity.", "search": "The learned potential OrbMol-v2 searched each molecule's shapes, conformers and spins. It sought the path from random guesses with the bonds half made, and by drawing the free molecules together, and followed each saddle down on both sides. Isomers of one complex are taken to interconvert freely.", "structures": "The lowest few forms of each molecule and the lowest path's saddles were relaxed in ωB97X-D3(BJ), in def2-TZVP with def2-SVP on C and H. So were that path's intermediates, and the reactants' complex and the deepest one where the potential binds them by over 34 kJ/mol, in one whole spin. That functional also gave the harmonic vibrations (by finite differences), the dipoles, the Mayer bond orders and the Hirshfeld charges, whose free atoms are spherical, spin-restricted Hartree–Fock ones.", "energies": "Single points on those structures in def2-TZVPD, with no counterpoise correction. ωB97M-V is the main method, and each molecule has the spin that is lowest in it. Open shells are unrestricted, and so is a singlet saddle, pair's complex or molecule with a partly filled d shell, where ωB97X-D3(BJ) finds that lower. Those states were tested for stability only in that functional, from which the others start. The d⁰ molecules of Cr, Ru and Os were tested too, unless a doubt says otherwise, but are taken as open shells only where all four functionals prefer that by 8 kJ/mol or more, since exact exchange favours it. Other singlet molecules are restricted and untested. r²SCAN has no exact exchange, and usually puts barriers too low. Spin–orbit coupling is left out, but for the levels of free O, OH and halogen atoms, which are from separate first-order PBE0 runs in our DFT code.", "CCSD(T)": "On restricted Hartree–Fock orbitals with a frozen core, in def2-TZVPP, plus MP2's change on going to def2-QZVPP. It isn't extrapolated to a complete basis. Transition metals' outer s and p shells, and the d shells of Ga to Br and In to I, are correlated in these valence bases with no counterpoise correction, which overbinds their saddles and complexes (by up to 26 kJ/mol, or 39%, in a few tests in MP2).", "thermal_terms": "Ideal gases at 1 bar, of rigid rotors with unscaled harmonic vibrations, each in one conformer. The entropy of modes under about 100 cm⁻¹ is damped by Grimme's formula. All the methods share these terms.", "rates": "Transition-state theory from the free reactants over each saddle, with Eckart's tunnelling. That is in series with their meeting, as hard spheres 5 Å across, and with the products' parting, by detailed balance with such a meeting (or for a single product, with its falling apart at kT/h). They're forward rates, in the limit of high pressure, with any complex in a steady state. An error of 10 kJ/mol changes one eightfold at 300 °C. The shared entropies' error can be tenfold too, and isn't in the spread."}, "known_errors": ["Against measurements on small molecules, ωB97M-V missed three of our five marks. Its reaction enthalpies are off by 7 kJ/mol on average (8%) in 27 cases with no transition metal, which passed, and by 20 (24%) in 14 with one, which missed. Its 16 rates of abstraction are off threefold on average, which passed. Its 12 other rates are off twentyfold, and their changes between like cases by 106%, which missed. The worst are its only two of transition metals: Ti(NMe2)4 with NH3 is ten million times too slow, for no known reason, and Fe(CO)4 with H2, which changes spin, 20,000 times too fast. Its 20 activation energies are off by 7 kJ/mol (42%), which missed. In that order CCSD(T), which lacks that Ti case, is off by 6%, 16%, elevenfold, eightfold and 21%. Four more cases have no calculated rate. Nearly all the rates are of silanes and germanes, and none is of Mo, W, Ru, Rh or Ir, nor of an exchange between centres, a silylation, an addition to an oxo or a transfer of O.", "In 47 random cases with a rate, most of them small, a separate search from other random starts gave one over ten times higher in 1 (2%), by 300,000 times, and over ten times lower in 2.", "DFT refines only the potential's lowest saddle for a stage, unless that fails. "], "molecules": {"Al(CH3)2(OH)": {"spin": "singlet", "reacting_bonds": ["Al–C 1.94 Å, order 1.08"], "charges_e": ["Al +0.62"], "dipole_D": 1.36, "symmetry_number": 1}, "H2O": {"spin": "singlet", "reacting_bonds": ["H–O 0.96 Å, order 1.00"], "dipole_D": 2.05, "symmetry_number": 2}, "Al(CH3)(OH)2": {"spin": "singlet", "reacting_bonds": ["Al–O 1.70 Å, order 1.22"], "charges_e": ["Al +0.66"], "dipole_D": 1.51, "symmetry_number": 1}, "CH4": {"spin": "singlet", "reacting_bonds": ["H–C 1.10 Å, order 1.00"], "dipole_D": 0.0, "symmetry_number": 12}}, "reaction_enthalpy_at_298_K_kJ_mol": {"ωB97M-V": -140.2, "PW6B95-D3(BJ)": -142.6, "PBE0-D3(BJ)": -134.7, "r²SCAN-D4": -144.8, "CCSD(T)": -142.7, "range": "10.1 kJ/mol, 7% of their mean size", "signs": "agree"}, "of_which_zero_point_kJ_mol": 4.9, "reaction_entropy_at_298_K_J_mol_K": -18.7, "ωB97M-V_reaction_free_energy_at_1_bar_kJ_mol": {"100 °C": -133.6, "200 °C": -132.0, "300 °C": -130.5, "400 °C": -128.9}, "paths": [{"whole_spin": "singlet", "tries": 264, "path": "The lowest found. A lower one may exist.", "stages": [{"saddle_between": "the reactants' complex and the products' complex, by descents in DFT", "imaginary_mode_cm-1": "1244i", "enthalpy_over_the_free_reactants_at_298_K_kJ_mol": {"ωB97M-V": -9.1, "PW6B95-D3(BJ)": -9.0, "PBE0-D3(BJ)": -17.8, "r²SCAN-D4": -28.6, "CCSD(T)": -5.3, "range": "23.3 kJ/mol, 167% of their mean size", "signs": "agree"}, "of_which_zero_point_kJ_mol": 0.2, "entropy_at_298_K_J_mol_K": -154.3, "parting": ["Al–C 2.12 Å, order 0.67", "H–O 1.19 Å, order 0.49"], "forming": ["Al–O 1.88 Å, order 0.67", "H–C 1.49 Å, order 0.37"], "other_bonds_between_the_two": ["Al–H 1.80 Å, order 0.14"], "charge_on_the_first_reactants_atoms_e": -0.03, "structure_Å": "Al 0.00 0.00 0.00; C -1.23 -0.28 -1.70; H -1.36 0.29 -2.64; H -1.39 -1.34 -1.92; H -2.08 0.07 -1.07; C 0.06 -1.59 1.11; H -0.90 -1.78 1.61; H 0.31 -2.49 0.52; H 0.82 -1.50 1.91; O -0.20 1.59 0.63; H -0.42 1.77 1.55; O 1.31 0.18 -1.33; H 0.22 0.05 -1.79; H 1.65 1.07 -1.45"}], "lowest_complexes_found": [{"what": "the reactants' complex", "enthalpy_over_the_free_reactants_at_298_K_kJ_mol": {"ωB97M-V": -72.4, "PW6B95-D3(BJ)": -70.5, "PBE0-D3(BJ)": -71.6, "r²SCAN-D4": -75.8, "range": "5.3 kJ/mol, 7% of their mean size", "signs": "agree"}, "entropy_at_298_K_J_mol_K": -140.7, "parting": ["Al–C 1.96 Å, order 1.05", "H–O 0.97 Å, order 0.95"], "forming": ["Al–O 2.03 Å, order 0.46", "H–C 2.96 Å, order 0.00"], "charge_on_the_first_reactants_atoms_e": -0.24}]}], "rates": {"°C": [100, 200, 300, 400], "log10_rate_constant_cm3_per_molecule_and_s": {"ωB97M-V": [-13.2, -13.2, -13.2, -13.2], "PW6B95-D3(BJ)": [-13.2, -13.2, -13.2, -13.2], "PBE0-D3(BJ)": [-12.0, -12.3, -12.4, -12.5], "r²SCAN-D4": [-10.5, -11.1, -11.5, -11.7], "CCSD(T)": [-13.9, -13.8, -13.7, -13.6], "range": [3.4, 2.7, 2.2, 1.9]}, "ωB97M-V_log10_chance_per_collision": [-3.9, -4.0, -4.1, -4.1], "ωB97M-V_limited_at_300_°C_by": "a saddle", "ωB97M-V_tunnelling_factor_at_the_highest_saddle": [1.0, 1.0, 1.0, 1.0]}, "doubts": ["Some of these results are doubtful; see the notes after them."], "notes_on_the_results": {"doubts": ["Its highest saddle lies below the free reactants in electronic energy, where transition-state theory overstates the rate. No barrier was sought on the way into the complex before it."]}, "run_times": ["search over shapes, conformers and spins, with the learned potential OrbMol-v2, 4 runs (3 to 11 atoms): 9 to 40 s each on 4 vCPUs (AMD EPYC, Intel Xeon).", "ωB97X-D3(BJ) relaxations and vibrations, and single points in four functionals, in PySCF, 4 runs (3 to 11 atoms): 15 to 334 s each on 4 vCPUs (AMD EPYC).", "search for a reaction's path, with the learned potential OrbMol-v2, 2 runs (14 atoms): 255 to 618 s each on 16 vCPUs (AMD EPYC).", "ωB97X-D3(BJ) saddle search and vibrations, and single points in four functionals, in PySCF (14 atoms): 598 s on 8 vCPUs (AMD EPYC).", "ωB97X-D3(BJ) relaxation of a complex, its vibrations, and single points in four functionals, in PySCF (14 atoms): 442 s on 8 vCPUs (AMD EPYC).", "CCSD(T) in a triple-zeta basis, and MP2 in that and a quadruple-zeta one, in PySCF, 3 runs (9 to 14 atoms): 70 to 469 s each on 8 vCPUs (AMD EPYC).", "CCSD(T) in a triple-zeta basis, and MP2 in that and a quadruple-zeta one, in PySCF, 2 runs (3 to 5 atoms): 5 to 7 s each on 4 vCPUs (AMD EPYC)."]}